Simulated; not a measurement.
{"formula": "Ba2AgF6", "space_group": "Cmce", "property": "lattice thermal conductivity", "of": {"temperature_K": 300}, "method": {"name": "harmonic phonons by finite displacements in r²SCAN", "program": "Our DFT code for the forces and phonopy 4.13 for the interpolation, with our own scripts for the force constants and sums", "known_error": "In our tests of r²SCAN, 11 of 136 crystals with a measured structure had an imaginary mode, and in 7 crystals whose lowest mode was at 20i to 73i cm⁻¹, VASP's lay within 9 cm⁻¹ of it."}, "notes": ["The remaining notes are on the crystal's structure and ground state.", "r²SCAN can choose the wrong magnetic order, or give one to a crystal that really has none."], "caution": "Some of these results are doubtful; see the notes after them.", "structure": {"cell": {"a": 15.765, "b": 6.094, "c": 6.123}, "sites": [["Ag", "4a", 0, 0, 0], ["Ba", "8d", 0.344, 0, 0], ["F", "8d", 0.1311, 0, 0], ["F", "8e", 0.25, 0.2481, 0.25], ["F", "8f", 0, 0.1829, 0.6422]], "relaxed_in": "r²SCAN", "starting_structure": "a guess, made by putting other elements into another crystal's structure, and relaxing or resizing it with learned potentials"}, "values": {"conductivity_W_per_m_K": null}, "ground_state": {"method": "r²SCAN", "program": "our DFT code", "energy_above_hull_meV_per_atom": 14, "magnetic_order": "ferromagnetic", "kind_of_order_is_decided_in_this_method": false}, "notes_on_the_results": {"notes": ["No conductivity was calculated, since the Boltzmann equation needs every phonon to be real.", "There are imaginary modes at 2 of the 6 wavevectors that were calculated. The lowest calculated mode is 71i cm⁻¹ at Γ. It has 75% of its kinetic energy on F and 25% on Ba, and moves the atoms mostly along c. F moves furthest. So the crystal would distort at 0 K, unless zero-point motion prevents it. Heat can make such a structure stable, which harmonic phonons can't show.", "The remaining notes are on the crystal's structure and ground state.", "The magnetic order is undecided, since the lowest states are too close to rank with confidence.", "Without a U, the gap in r²SCAN of a compound with moments on an open d shell can be several times too narrow."]}, "run_times": {"this_property": ["Our DFT code, r²SCAN single point, 76 runs (spin-polarised): from 18 s (18 atoms, 96 k-points) to 91 s (36 atoms, 48 k-points) on 16 vCPUs, summing to 69 min.", "Our DFT code, PBEsol+U single point, 5 runs (18 atoms, spin-polarised): from 10 s (3×3×3 k-mesh, light settings) to 35 s (144 k-points) on 4 vCPUs (AMD EPYC), summing to 89 s.", "Our DFT code, PBEsol+U search for the lowest filling of the orbitals, 2 runs (18 atoms, 15 k-points, spin-polarised, light settings): 11 to 66 s each on 4 vCPUs (AMD EPYC).", "Our DFT code, PBEsol+U relaxation (18 atoms, 36 k-points, spin-polarised, 6 steps): 14 s on 16 vCPUs (AMD EPYC).", "Our DFT code, PBEsol+U single point with band energies, 2 runs (18 atoms, 144 k-points, spin-polarised): 15 s (bands at 13 k-points) and 18 s (bands at 64 k-points) on 16 vCPUs (AMD EPYC).", "Our DFT code, PBEsol+U DFPT permittivity and Born charges with their ground state (18 atoms, 75 k-points, further k-points of its own for the field's response, spin-polarised): 50 s on 16 vCPUs (AMD EPYC).", "phonopy, phonon spectrum and thermal properties from given force constants (18 atoms): 4 s on 4 vCPUs (AMD EPYC).", "phonopy, phonon density of states from given force constants (18 atoms): 2 s on 4 vCPUs (AMD EPYC).", "Together these used 19 vCPU-hours."]}}